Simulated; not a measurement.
{"material": "amorphous Ge₁₉Te₈₁", "family": "chalcogenide glasses", "design": {"Ge": 19, "As": 0, "Sb": 0, "Si": 0, "Ga": 0, "chalcogens": {"Te": 100}}, "nominal_atomic_percent": {"Ge": 19, "Te": 81.0}, "method": "One small cell of this glass, which a learned potential quenched from the melt. r²SCAN-D3 in the DFT code relaxed the atoms without spin, in a cell whose volume the potential had set, and HSE06 was run on the result. A gap lies between a cell's highest filled and lowest empty levels at Γ. The gap without tail states leaves about four orbitals per hundred atoms out of each band. The formation energy is from the elements' crystals, with no correction. The quench is many orders of magnitude faster than any real melt's, and the glass has no hydrogen or pores, so a deposited film may be denser or lighter. This composition may crystallise or unmix when it is really melted. In tests r²SCAN-D3 lowered the potential's resting cells by 20 to 75 meV/atom, so the potential's structures are approximate.", "check_against_measurements": "None of these values has been checked against measurements.", "atoms_in_the_cell": {"Ge": 15, "Te": 64}, "shows_crystalline_order": false, "formation_energy_ev_per_atom": 0.063, "r2scan_gap_ev": 0.523, "r2scan_gap_without_tail_states_ev": 0.983, "hse06_gap_ev": 0.773, "hse06_gap_without_tail_states_ev": 1.324, "relaxation": {"converged": true, "steps": 23, "energy_change_ev": -3.048, "largest_force_left_ev_per_angstrom": 0.05}, "structure_from_the_learned_potential": {"cubic_cell_side_angstrom": 14.163, "positions_angstrom": {"Ge": [[12.412, 2.683, 5.036], [0.412, 12.163, 2.238], [4.463, 11.604, 1.424], [7.319, 0.084, 2.665], [9.353, 2.13, 12.277], [9.701, 6.079, 12.277], [11.212, 13.954, 8.024], [12.364, 6.139, 6.955], [8.365, 7.328, 1.888], [3.841, 0.152, 4.023], [6.826, 8.321, 12.107], [5.322, 6.787, 3.68], [10.072, 7.601, 10.325], [9.124, 10.883, 8.918], [12.749, 0.211, 11.415]], "Te": [[10.234, 10.068, 11.162], [8.761, 13.457, 8.903], [11.093, 3.964, 11.667], [7.2, 5.19, 2.887], [3.342, 10.913, 13.16], [6.701, 13.127, 0.33], [12.452, 6.99, 9.443], [1.966, 11.372, 5.661], [3.632, 5.804, 5.406], [1.502, 7.871, 8.389], [4.432, 5.481, 10.313], [7.178, 5.635, 12.528], [12.494, 1.682, 9.282], [14.029, 5.509, 13.766], [12.119, 8.077, 3.256], [0.039, 1.472, 13.225], [2.579, 13.67, 1.753], [9.961, 5.472, 6.193], [2.043, 1.392, 5.477], [10.512, 7.027, 0.403], [4.09, 4.398, 14.08], [4.199, 7.951, 11.603], [8.332, 2.96, 0.383], [9.579, 1.304, 2.192], [4.185, 2.205, 8.787], [13.635, 12.034, 4.663], [4.61, 12.679, 11.466], [10.823, 11.865, 2.567], [6.28, 2.377, 6.904], [4.161, 1.792, 13.038], [5.117, 12.367, 5.258], [13.086, 9.645, 13.402], [10.82, 0.653, 5.579], [8.217, 3.286, 8.635], [12.391, 3.067, 1.152], [0.815, 9.694, 1.502], [12.61, 13.122, 0.847], [8.21, 7.225, 8.507], [4.17, 11.569, 9.011], [13.867, 3.986, 6.793], [2.029, 2.106, 11.294], [12.715, 11.752, 8.283], [6.53, 8.975, 0.724], [5.556, 1.922, 3.2], [10.356, 13.866, 12.411], [10.577, 10.333, 6.81], [7.134, 2.126, 10.901], [6.794, 9.65, 8.862], [0.66, 7.8, 12.327], [7.805, 12.645, 4.643], [1.802, 5.305, 9.381], [0.885, 6.062, 2.119], [2.813, 14.124, 7.834], [2.941, 9.692, 3.533], [8.854, 11.211, 0.643], [4.125, 7.496, 1.39], [11.012, 4.488, 3.755], [13.608, 8.004, 5.576], [3.947, 8.084, 6.976], [14.018, 1.892, 3.115], [6.478, 8.78, 4.938], [2.707, 3.909, 2.273], [9.205, 8.679, 3.988], [0.008, 12.326, 10.704]]}}, "structure_relaxed_by_dft": {"cubic_cell_side_angstrom": 14.163, "positions_angstrom": {"Ge": [[12.312, 2.787, 4.797], [0.419, 12.197, 2.52], [4.643, 10.966, 2.673], [7.497, 0.224, 2.88], [9.367, 2.173, 12.306], [9.597, 6.074, 12.26], [11.243, 13.866, 8.034], [12.16, 6.02, 7.047], [8.162, 7.45, 1.651], [3.664, 0.315, 3.719], [6.734, 8.409, 12.013], [5.107, 6.864, 3.39], [10.119, 7.563, 10.348], [9.058, 10.809, 8.775], [12.902, 0.214, 11.845]], "Te": [[10.08, 10.047, 11.076], [8.774, 13.414, 8.796], [11.074, 4.022, 11.61], [7.103, 5.34, 2.769], [3.672, 10.811, 12.915], [6.937, 12.805, 0.894], [12.537, 6.969, 9.45], [1.809, 10.918, 6.082], [3.713, 5.502, 5.125], [1.588, 7.638, 8.233], [4.399, 5.367, 10.398], [7.053, 5.716, 12.441], [12.724, 1.316, 9.456], [13.801, 6.074, 13.652], [11.995, 7.349, 3.278], [0.129, 2.133, 13.023], [2.637, 13.308, 1.618], [9.684, 5.707, 6.28], [2.072, 1.681, 5.296], [10.417, 7.186, 0.361], [3.669, 4.166, 13.328], [4.068, 8.187, 11.61], [8.225, 3.002, 0.343], [9.627, 1.575, 2.264], [4.381, 2.654, 8.609], [13.832, 12.294, 4.997], [5.645, 12.304, 11.696], [10.695, 11.336, 2.732], [6.434, 3.367, 6.991], [4.207, 1.503, 12.875], [4.864, 12.482, 5.08], [13.025, 10.432, 13.428], [10.915, 0.611, 5.539], [8.692, 2.755, 8.574], [12.395, 3.251, 0.732], [0.557, 9.797, 1.524], [12.428, 13.208, 1.459], [8.29, 6.902, 8.623], [5.17, 12.053, 9.002], [13.512, 3.777, 6.873], [2.22, 0.778, 11.075], [12.626, 11.643, 8.185], [6.283, 9.002, 0.544], [5.482, 1.87, 2.705], [10.452, 13.986, 12.69], [10.749, 10.093, 6.914], [7.209, 2.098, 10.816], [6.724, 9.67, 8.557], [0.351, 8.337, 12.193], [7.521, 13.374, 5.261], [1.667, 5.416, 9.974], [0.995, 5.986, 1.955], [3.061, 0.37, 7.481], [2.575, 9.433, 3.83], [9.159, 11.092, 0.491], [3.906, 7.504, 1.124], [10.816, 4.732, 3.646], [13.639, 7.578, 5.508], [4.076, 7.4, 7.138], [13.961, 2.205, 2.845], [6.139, 9.094, 4.477], [2.644, 3.749, 1.823], [8.877, 8.729, 3.871], [0.618, 12.511, 12.108]]}}, "run_times": ["a learned potential's quench at 0.5 K/ps in LAMMPS, 4 melts to a run, 4 runs (400 atoms): 6,352 to 6,615 s each on 4 vCPUs (AMD EPYC).", "a learned potential's quench of 6 small cells in LAMMPS (79 atoms): 162 s on 4 vCPUs (AMD EPYC).", "r²SCAN-D3 relaxation, 6 runs (79 atoms): 413 to 741 s each on 16 vCPUs (Intel Xeon).", "r²SCAN-D3 single point, 6 runs (79 atoms): 15 to 34 s each on 16 vCPUs (Intel Xeon).", "HSE06 single point, 6 runs (79 atoms): 38 to 116 s each on 16 vCPUs (AMD EPYC, Intel Xeon)."]}